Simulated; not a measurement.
{"formula": "AgInGa4Te8", "space_group": "C2", "property": "Bader charges", "method": {"name": "r²SCAN+rVV10, with Bader's analysis of the density", "program": "our DFT code", "known_error": "In our tests on over 100 crystals, our DFT code's and VASP's mean charges of an element differed by 0.01 e in the median, and by about 0.3 e at most, in perchlorates, where our DFT code's match a calculation with all the electrons."}, "notes": ["Sites are numbered by element in the order of the structure's list, and are given only where an element's atoms differ by 0.05 e or more.", "A Bader charge is not an oxidation state: in a salt it's usually smaller, and in an alloy it also counts how the atoms share the space.", "Our own script averages the atoms' charges, and gives any maximum of the density on a bond between two like atoms of a non-metal or metalloid to those atoms.", "The values leave out spin–orbit coupling.", "The remaining notes are on the crystal's structure and ground state.", "r²SCAN+rVV10 puts Cu's and Ag's filled d levels too high, so such a compound's gap is typically 0.6 to 1.1 eV too narrow, and can close.", "With spin–orbit coupling a gap in r²SCAN+rVV10 is usually too narrow, so it needn't be nearer the real one than the gap without."], "structure": {"cell": {"a": 8.652, "b": 11.828, "c": 8.65, "beta": 90.25}, "sites": [["Ag", "2a", 0, 0, 0], ["In", "2b", 0, 0.5052, 0.5], ["Ga", "2a", 0, 0.5145, 0], ["Ga", "2b", 0, 0.99, 0.5], ["Ga", "4c", 0.2379, 0.7528, 0.2463], ["Te", "4c", 0.0079, 0.366, 0.2352], ["Te", "4c", 0.0204, 0.8635, 0.7429], ["Te", "4c", 0.2319, 0.1395, 0.4861], ["Te", "4c", 0.2452, 0.6398, 0.9879]], "relaxed_in": "r²SCAN+rVV10", "starting_structure": "a guess, made by putting other elements into another crystal's structure, and relaxing or resizing it with learned potentials"}, "values": {"mean_charges_e": {"Ag": 0.11, "In": 0.81, "Ga": 0.68, "Te": -0.45}, "charges_of_unlike_sites_e": {"Te1": -0.48, "Te2": -0.42, "Te3": -0.48, "Te4": -0.43}, "mean_basin_volumes_Å3": {"Ag": 24.7, "In": 24.4, "Ga": 18.3, "Te": 40.0}}, "ground_state": {"method": "r²SCAN+rVV10", "program": "our DFT code", "energy_above_hull_meV_per_atom": 0, "magnetic_order": "none"}, "run_times": {"this_property": ["Our DFT code, r²SCAN+rVV10 single point with Bader charges (14 atoms, 96 k-points): 24 s on 16 vCPUs (AMD EPYC)."]}}